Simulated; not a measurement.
{"material": "C2/c Bi₂Se₃O₁₀(11-1) on P3₁21 Te(10-10)", "family": "junctions of semiconductors and insulators", "design": {"substrate": "Te", "film": "Bi2Se3O10", "fit": 1}, "method": "One abrupt interface between two stoichiometric slabs in vacuum, at 0 K, with the film strained to the substrate. Indices are on the axes of each space group's standard setting. Each crystal was relaxed beforehand in r²SCAN+rVV10 in VASP. The learned potential PET-MAD ranked its faces and endings, and with D3 chose the arrangement, and but for magnetic metals and some other magnets set the film's thinning and inner displacements and each slab's far face, which DFT holds as they are. r²SCAN+rVV10 in our DFT code (PAW, 480 eV, dipole correction) relaxed up to 6 Å on each side of the interface, and the same atoms of each slab alone, for up to three pairs of endings. The values are those of the pair with the highest work of separation less the cost of its two cuts, which is the potential's less what the bare slabs gain in DFT. Band edges are those of the unstrained bulk crystals in HSE06, plus any spin–orbit shift, lined up by the atoms' potentials in each slab's middle, and followed to the interface along any field there. The spin–orbit shifts of Te and Bi₂Se₃O₁₀ are HSE06's own, on that build. They're how far the whole zone's edges move, against the mean potential, when the coupling is turned on.", "check_against_measurements": {"summary": "The valence offsets were compared with published measurements on 103 pairs, whatever face was measured, and the conduction offsets on 40, many of them derived from measured gaps. They were 0.91 and 0.93 eV off (root mean square). Half of the valence offsets were within 0.38 eV, but 19 missed by over 1 eV, and the worst by 3.9 eV. Sorted afterwards, those with a face that is said to be made neutral by a partly filled plane, or with a warning of a field, did no better than predicting no change, and those with a gap of over 6 eV were about 1.2 eV off. The work and the dipole are unchecked. About a fifth of the library was added after this comparison: most of its magnets, ordered alloys and semimetals, every crystal of over 24 atoms, and those with Pr, Nd or a noble gas.", "properties": {"valence offset": {"bar": "missed, with a mean error in a change of 0.92 eV, against a bar of 0.35 and 1.76 for predicting no change", "least_change_taken_as_resolved": "0.95 eV"}, "conduction offset": {"bar": "missed, with a mean error in a change of 0.70 eV, against a bar of 0.35 and 1.42 for predicting no change", "least_change_taken_as_resolved": "0.95 eV"}}}, "known_limit": "Our DFT code often warns that a k-mesh, which is shifted off Γ, lacks the crystal's symmetry. For 107 bulk crystals with that warning, the HSE06 gaps were within 0.1 eV of VASP's. Its effect on the slabs is untested.", "warnings": ["Only those faces of Bi₂Se₃O₁₀ that have small cells were tried, so it may have one of lower energy.", "Nothing tests how far the two crystals would react in time, or whether this interface could be grown. Other faces, endings or oxygen contents can give very different values."], "caution": "Some of these results are doubtful; see the notes after them.", "substrate": {"formula": "Te", "space_group": "P3_121", "lattice_lengths_A": [4.467, 4.467, 5.95], "face": "(10-10)", "cells_in_the_ending": 1, "outer_planes_before_relaxing": "Te, Te at 1.0 Å, Te at 2.1 Å", "hse06_gap_eV": 0.36, "r2scan_rvv10_gap_without_spin_orbit_coupling_eV": 0.34, "spin_orbit_coupling_included": true, "bare_ionisation_energy_eV": 4.67, "bare_electron_affinity_eV": 4.32}, "film": {"formula": "Bi2Se3O10", "space_group": "C2/c", "lattice_lengths_A": [15.754, 7.417, 8.029], "face": "(11-1)", "cells_in_the_ending": 1, "outer_planes_before_relaxing": "O, BiSeO at 1.4 Å, SeO₃ at 2.0 Å, O₃ at 2.4 Å", "on_the_relaxed_bare_face": "each element's outermost atom lies at a depth of 0.0 Å for O, 1.4 Å for Se and 1.5 Å for Bi", "note": "The lattice lengths are the unstrained crystal's, and the bare levels the strained film's.", "hse06_gap_eV": 4.45, "r2scan_rvv10_gap_without_spin_orbit_coupling_eV": 3.95, "spin_orbit_coupling_included": true, "bare_ionisation_energy_eV": 8.08, "bare_electron_affinity_eV": 3.63}, "fit": "2 cells of Bi₂Se₃O₁₀(11-1) on 6 of Te(10-10), with [011] along [2-42-3], in 159.5 Å² and 348 atoms; the film is strained by +2.7% and −2.6% in the plane and +0.4% along its normal", "values": {"valence_offset_eV": -3.17, "conduction_offset_eV": 0.92, "work_of_separation_J_per_m2": 0.22, "shortest_distance_across_A": 2.94, "interface_dipole_eV": 0.24, "alignment": "straddling (type I), with the lower conduction edge in Te and the higher valence edge in Te"}, "standard_errors": {}, "definitions": {"valence_offset_eV": "The film's valence edge less the substrate's.", "conduction_offset_eV": "The film's conduction edge less the substrate's.", "work_of_separation_J_per_m2": "The energy to part the interface into two relaxed slabs, with the film still strained.", "shortest_distance_across_A": "The shortest distance between an atom of the substrate and one of the film.", "interface_dipole_eV": "How far joining raises the film's levels against the substrate's, from where a common vacuum level puts them."}, "search": ["the learned potential PET-MAD, with D3's dispersion, relaxed 32 placings of 2 pairs of endings, and has a work of separation of 0.26 J/m² for this one", "Te ends, before relaxing and in one cell of its face, in Te, Te at 1.0 Å, Te at 2.1 Å", "Bi₂Se₃O₁₀ ends, before relaxing and in one cell of its face, in O, BiSeO at 1.4 Å, SeO₃ at 2.0 Å, O₃ at 2.4 Å"], "other_endings": null, "bonding": "shortest distance across 2.94 Å (O–Te, the film's atom first); contacts within 1.17 times their covalent radii and 0.7 Å of both atoms' shortest: none", "structure": {"cell_A": [[8.933, 5.95, 0.0], [-8.933, 11.901, 0.0], [0.0, 0.0, 60.48]], "symbols": "Te Te Te Te Te Te Te Te Te Te Te Te Te Te Te Te Te Te Te Te Te Te Te Te Te Te Te Te Te Te Te Te Te Te Te Te Te Te Te Te Te Te Te Te Te Te Te Te Te Te Te Te Te Te Te Te Te Te Te Te Te Te Te Te Te Te Te Te Te Te Te Te Te Te Te Te Te Te Te Te Te Te Te Te Te Te Te Te Te Te Te Te Te Te Te Te Te Te Te Te Te Te Te Te Te Te Te Te O O Bi Se O O O Se O O O Bi O Se O O Se O Bi O O O Se O O O O Se Bi O O Bi Se O O O O Se O O O Bi O Se O O Se O Bi O O O Se O O O O Se Bi O O Bi Se O O O O Se O O O Bi O Se O O Se O Bi O O O Se O O O O Se Bi O O Bi Se O O O O Se O O O Bi O Se O O Se O Bi O O O Se O O O Se Bi O O O O Bi Se O O O Se O O O Bi O Se O O Se O Bi O O O Se O O O O Se Bi O O Bi Se O O O O Se O O O Bi O Se O O Se O Bi O O O Se O O O O Se Bi O O Bi Se O O O O Se O O O Bi O Se O O Se O Bi O O O Se O O O O Se Bi O O Bi Se O O O O Se O O O Bi O Se O O Se O Bi O O O Se O O O Se Bi O O", "substrate_atoms": 108, "positions_from_the_learned_potential_A": [[-1.72, 5.84, 7.18], [-3.4, 7.85, 8.09], [-1.65, 9.83, 9.2], [-3.89, 5.94, 11.1], [-1.18, 7.93, 12.11], [-3.87, 9.92, 13.14], [-1.64, 5.95, 14.95], [-3.42, 7.93, 15.98], [-1.64, 9.92, 17.01], [-3.87, 5.95, 18.82], [-1.18, 7.93, 19.85], [-3.87, 9.92, 20.88], [-1.64, 5.95, 22.69], [-3.42, 7.93, 23.72], [-1.66, 9.93, 24.74], [-3.91, 6.02, 26.63], [-1.17, 8.06, 27.73], [-4.1, 10.12, 28.56], [-1.72, 11.79, 7.18], [-3.4, 13.8, 8.09], [-1.65, 15.78, 9.2], [-3.89, 11.89, 11.1], [-1.18, 13.88, 12.11], [5.06, 3.97, 13.14], [-1.64, 11.9, 14.95], [-3.42, 13.88, 15.98], [-1.64, 15.87, 17.01], [-3.87, 11.9, 18.82], [-1.18, 13.88, 19.85], [5.06, 3.97, 20.88], [-1.64, 11.9, 22.69], [-3.42, 13.88, 23.72], [-1.64, 15.87, 24.75], [-4.01, 12.02, 26.51], [-1.23, 13.9, 27.62], [4.87, 3.99, 28.46], [-6.18, 11.79, 7.18], [1.07, 1.9, 8.09], [2.82, 3.88, 9.2], [-8.36, 11.89, 11.1], [-5.65, 13.88, 12.11], [0.59, 3.97, 13.14], [-6.11, 11.9, 14.95], [1.05, 1.98, 15.98], [2.83, 3.97, 17.01], [-8.34, 11.9, 18.82], [-5.65, 13.88, 19.85], [0.59, 3.97, 20.88], [-6.11, 11.9, 22.69], [1.05, 1.98, 23.72], [2.79, 3.98, 24.75], [-8.51, 11.96, 26.72], [-5.86, 13.94, 27.61], [0.4, 3.97, 28.82], [2.75, 5.84, 7.18], [1.07, 7.85, 8.09], [2.82, 9.83, 9.2], [0.57, 5.94, 11.1], [3.28, 7.93, 12.11], [0.59, 9.92, 13.14], [2.83, 5.95, 14.95], [1.05, 7.93, 15.98], [2.83, 9.92, 17.01], [0.59, 5.95, 18.82], [3.28, 7.93, 19.85], [0.59, 9.92, 20.88], [2.83, 5.95, 22.69], [1.05, 7.93, 23.72], [2.82, 9.92, 24.73], [0.47, 5.91, 26.79], [3.17, 8.01, 27.67], [0.55, 10.09, 28.57], [2.75, 11.79, 7.18], [1.07, 13.8, 8.09], [-6.12, 9.83, 9.2], [0.57, 11.89, 11.1], [-5.65, 7.93, 12.11], [0.59, 15.87, 13.14], [2.83, 11.9, 14.95], [1.05, 13.88, 15.98], [-6.11, 9.92, 17.01], [0.59, 11.9, 18.82], [-5.65, 7.93, 19.85], [0.59, 15.87, 20.88], [2.83, 11.9, 22.69], [1.05, 13.88, 23.72], [-6.13, 9.93, 24.76], [0.57, 11.99, 26.5], [-5.67, 7.99, 27.68], [0.36, 15.92, 28.7], [7.22, 5.84, 7.18], [5.54, 7.85, 8.09], [-1.65, 3.88, 9.2], [5.04, 5.94, 11.1], [-1.18, 1.98, 12.11], [5.06, 9.92, 13.14], [7.29, 5.95, 14.95], [5.52, 7.93, 15.98], [-1.64, 3.97, 17.01], [5.06, 5.95, 18.82], [-1.18, 1.98, 19.85], [5.06, 9.92, 20.88], [7.29, 5.95, 22.69], [5.52, 7.93, 23.72], [-1.67, 3.98, 24.74], [4.92, 6.02, 26.56], [-1.36, 2.04, 27.82], [4.89, 9.96, 28.63], [6.41, 5.12, 53.3], [-0.27, 13.74, 51.82], [-2.77, 4.78, 51.64], [6.68, 5.39, 51.74], [8.23, 5.9, 51.38], [-4.62, 12.45, 51.57], [-2.34, 15.85, 50.87], [-0.05, 3.22, 51.24], [-6.94, 11.48, 51.27], [5.59, 6.43, 51.07], [-1.71, 3.02, 50.76], [0.61, 15.94, 50.57], [-6.34, 8.88, 50.52], [-5.84, 12.44, 50.38], [0.82, 3.43, 49.81], [-3.45, 13.84, 49.62], [-5.8, 7.84, 49.32], [-5.24, 11.37, 49.19], [5.66, 7.43, 48.96], [-0.95, 14.25, 48.71], [-8.11, 11.13, 48.63], [-4.54, 8.67, 48.52], [-2.58, 14.29, 48.21], [-0.51, 1.58, 48.28], [1.95, 14.17, 48.08], [7.09, 5.3, 48.1], [2.5, 2.29, 47.83], [8.54, 5.97, 47.77], [0.36, 12.7, 47.61], [-2.66, 3.77, 47.5], [5.3, 7.34, 46.56], [-6.67, 10.26, 46.42], [3.03, 2.14, 46.28], [-8.8, 11.78, 46.22], [4.51, 11.71, 45.98], [0.71, 14.69, 45.88], [-5.78, 12.47, 45.79], [5.22, 5.76, 45.78], [-1.74, 14.29, 45.64], [1.86, 2.91, 45.41], [-5.36, 8.72, 45.35], [5.86, 9.59, 45.26], [-1.01, 2.7, 45.17], [-0.56, 15.14, 44.76], [6.0, 6.26, 44.35], [-7.18, 10.57, 44.27], [-0.63, 1.67, 43.86], [-0.17, 14.12, 43.45], [1.89, 13.17, 43.36], [-4.75, 11.07, 43.27], [-3.04, 13.9, 43.21], [0.56, 2.52, 42.98], [-6.4, 11.06, 42.84], [-4.33, 7.32, 42.83], [7.04, 8.07, 42.74], [-5.69, 14.04, 42.65], [-1.33, 16.94, 42.39], [-4.21, 5.76, 42.34], [5.48, 6.56, 42.2], [-6.48, 9.48, 42.06], [1.45, 13.09, 41.11], [-1.58, 4.11, 40.98], [-0.82, 16.82, 40.83], [-3.72, 14.56, 40.77], [-8.28, 11.52, 40.54], [5.79, 8.55, 40.43], [-0.7, 15.25, 40.34], [1.37, 2.59, 40.33], [-5.59, 11.12, 40.19], [6.94, 5.7, 39.96], [-0.28, 2.58, 39.9], [-6.92, 9.4, 39.81], [-4.86, 8.45, 39.72], [-4.41, 11.97, 39.31], [2.15, 3.09, 38.9], [-2.1, 13.35, 38.82], [-4.48, 7.43, 38.41], [-4.02, 10.95, 38.0], [6.97, 7.03, 37.91], [0.33, 13.85, 37.82], [-6.89, 10.73, 37.76], [5.65, 5.3, 37.53], [-1.32, 13.84, 37.39], [0.75, 1.18, 37.38], [-5.74, 7.88, 37.29], [-0.61, 16.82, 37.2], [-5.18, 13.77, 36.94], [-8.06, 11.51, 36.89], [1.63, 12.31, 36.75], [-1.4, 3.34, 36.61], [6.6, 6.85, 35.57], [-5.41, 9.86, 35.61], [-4.69, 13.6, 35.39], [-7.53, 11.35, 35.34], [-3.24, 14.29, 35.04], [1.98, 14.29, 34.95], [-4.53, 12.03, 34.97], [6.44, 5.21, 34.99], [-0.54, 14.0, 34.66], [2.99, 2.48, 34.56], [-4.04, 8.35, 34.44], [-1.81, 3.23, 34.26], [0.13, 2.21, 33.9], [0.69, 14.85, 33.86], [7.28, 5.31, 33.48], [-5.83, 10.21, 33.37], [0.81, 1.23, 32.67], [1.13, 13.95, 32.51], [3.16, 12.88, 32.79], [5.66, 7.6, 32.51], [-1.77, 13.31, 32.17], [1.8, 2.31, 31.77], [-5.03, 10.39, 31.9], [-3.19, 15.46, 31.41], [-0.44, 1.11, 31.51], [-4.5, 13.45, 32.38], [-3.17, 13.78, 31.44], [6.62, 5.85, 31.52], [-4.74, 8.75, 31.41], [-3.34, 13.18, 29.95], [-2.52, 8.09, 53.3], [-0.27, 4.81, 51.82], [-2.77, 13.71, 51.64], [-2.25, 8.36, 51.74], [-0.7, 8.87, 51.38], [4.31, 9.48, 51.57], [-2.34, 6.92, 50.87], [-0.05, 12.14, 51.24], [1.99, 8.51, 51.27], [-3.34, 9.41, 51.07], [-1.71, 11.94, 50.76], [0.61, 7.02, 50.57], [2.59, 5.9, 50.52], [3.09, 9.47, 50.38], [0.82, 12.35, 49.81], [-3.45, 4.91, 49.62], [3.13, 4.87, 49.32], [3.69, 8.39, 49.19], [-3.27, 10.41, 48.96], [-0.95, 5.33, 48.71], [0.83, 8.15, 48.63], [4.39, 5.69, 48.52], [-2.58, 5.37, 48.21], [-0.51, 10.51, 48.28], [1.95, 5.24, 48.08], [-1.84, 8.27, 48.1], [2.5, 11.21, 47.83], [-0.39, 8.95, 47.77], [0.36, 3.78, 47.61], [-2.66, 12.7, 47.5], [-3.64, 10.31, 46.56], [2.27, 7.28, 46.42], [3.03, 11.06, 46.28], [0.13, 8.8, 46.22], [-4.43, 14.69, 45.98], [0.71, 5.77, 45.88], [3.15, 9.49, 45.79], [-3.71, 8.74, 45.78], [-1.74, 5.36, 45.64], [1.86, 11.84, 45.41], [3.57, 5.75, 45.35], [-3.07, 12.57, 45.26], [-1.01, 11.62, 45.17], [-0.56, 6.21, 44.76], [-2.93, 9.23, 44.35], [1.75, 7.59, 44.27], [-0.63, 10.6, 43.86], [-0.17, 5.19, 43.45], [1.89, 4.25, 43.36], [4.18, 8.1, 43.27], [-3.04, 4.98, 43.21], [0.56, 11.45, 42.98], [2.53, 8.08, 42.84], [4.6, 4.35, 42.83], [-1.89, 11.05, 42.74], [3.24, 11.06, 42.65], [-1.33, 8.02, 42.39], [-4.21, 14.68, 42.34], [-3.45, 9.53, 42.2], [2.46, 6.51, 42.06], [1.45, 4.17, 41.11], [-1.58, 13.04, 40.98], [-0.82, 7.9, 40.83], [-3.72, 5.63, 40.77], [0.66, 8.54, 40.54], [-3.14, 11.52, 40.43], [-0.7, 6.33, 40.34], [1.37, 11.52, 40.33], [3.34, 8.14, 40.19], [-1.99, 8.67, 39.96], [-0.28, 11.5, 39.9], [2.01, 6.42, 39.81], [4.07, 5.48, 39.72], [4.53, 8.99, 39.31], [2.15, 12.01, 38.9], [-2.1, 4.42, 38.82], [4.46, 4.45, 38.41], [4.91, 7.97, 38.0], [-1.96, 10.0, 37.91], [0.33, 4.93, 37.82], [2.04, 7.76, 37.76], [-3.29, 8.28, 37.53], [-1.32, 4.91, 37.39], [0.75, 10.11, 37.38], [3.19, 4.91, 37.29], [-0.61, 7.89, 37.2], [3.75, 10.8, 36.94], [0.87, 8.54, 36.89], [1.63, 3.39, 36.75], [-1.4, 12.27, 36.61], [-2.44, 9.93, 35.72], [3.52, 6.87, 35.61], [4.27, 10.64, 35.4], [1.4, 8.38, 35.34], [-3.22, 5.38, 35.06], [1.95, 5.41, 35.06], [4.46, 9.06, 34.94], [-2.41, 8.37, 34.94], [-0.5, 4.98, 34.62], [3.03, 11.35, 34.53], [4.81, 5.27, 34.49], [-1.77, 12.21, 34.27], [0.28, 11.39, 33.97], [0.74, 5.84, 33.86], [-1.56, 9.03, 33.6], [3.08, 7.25, 33.4], [0.88, 10.31, 32.77], [1.27, 4.84, 32.61], [3.24, 3.68, 32.65], [-3.37, 10.72, 32.28], [-1.83, 4.15, 32.01], [1.94, 11.3, 31.87], [3.98, 7.51, 32.0], [-2.04, 6.8, 32.45], [-0.38, 10.29, 31.6], [4.7, 11.28, 31.93], [-2.63, 5.52, 31.57], [-2.16, 8.98, 31.54], [4.15, 5.95, 31.34], [-2.43, 5.88, 29.99]], "relaxed_positions_A": [[-1.72, 5.84, 7.18], [-3.4, 7.85, 8.09], [-1.65, 9.83, 9.2], [-3.89, 5.94, 11.1], [-1.18, 7.93, 12.11], [-3.87, 9.92, 13.14], [-1.64, 5.95, 14.95], [-3.42, 7.93, 15.98], [-1.64, 9.92, 17.01], [-3.87, 5.95, 18.82], [-1.18, 7.93, 19.85], [-3.87, 9.92, 20.88], [-1.64, 5.95, 22.69], [-3.42, 7.93, 23.72], [-1.64, 9.92, 24.73], [-3.89, 5.97, 26.59], [-1.16, 7.97, 27.62], [-3.98, 10.06, 28.48], [-1.72, 11.79, 7.18], [-3.4, 13.8, 8.09], [-1.65, 15.78, 9.2], [-3.89, 11.89, 11.1], [-1.18, 13.88, 12.11], [5.06, 3.97, 13.14], [-1.64, 11.9, 14.95], [-3.42, 13.88, 15.98], [-1.64, 15.87, 17.01], [-3.87, 11.9, 18.82], [-1.18, 13.88, 19.85], [5.06, 3.97, 20.88], [-1.64, 11.9, 22.69], [-3.42, 13.88, 23.72], [-1.63, 15.87, 24.74], [-3.92, 12.0, 26.44], [-1.19, 13.89, 27.57], [4.96, 3.98, 28.41], [-6.18, 11.79, 7.18], [1.07, 1.9, 8.09], [2.82, 3.88, 9.2], [-8.36, 11.89, 11.1], [-5.65, 13.88, 12.11], [0.59, 3.97, 13.14], [-6.11, 11.9, 14.95], [1.05, 1.98, 15.98], [2.83, 3.97, 17.01], [-8.34, 11.9, 18.82], [-5.65, 13.88, 19.85], [0.59, 3.97, 20.88], [-6.11, 11.9, 22.69], [1.05, 1.98, 23.72], [2.81, 3.97, 24.74], [-8.44, 11.93, 26.72], [-5.76, 13.89, 27.54], [0.46, 3.97, 28.75], [2.75, 5.84, 7.18], [1.07, 7.85, 8.09], [2.82, 9.83, 9.2], [0.57, 5.94, 11.1], [3.28, 7.93, 12.11], [0.59, 9.92, 13.14], [2.83, 5.95, 14.95], [1.05, 7.93, 15.98], [2.83, 9.92, 17.01], [0.59, 5.95, 18.82], [3.28, 7.93, 19.85], [0.59, 9.92, 20.88], [2.83, 5.95, 22.69], [1.05, 7.93, 23.72], [2.82, 9.91, 24.73], [0.55, 5.87, 26.71], [3.21, 7.95, 27.6], [0.53, 10.0, 28.52], [2.75, 11.79, 7.18], [1.07, 13.8, 8.09], [-6.12, 9.83, 9.2], [0.57, 11.89, 11.1], [-5.65, 7.93, 12.11], [0.59, 15.87, 13.14], [2.83, 11.9, 14.95], [1.05, 13.88, 15.98], [-6.11, 9.92, 17.01], [0.59, 11.9, 18.82], [-5.65, 7.93, 19.85], [0.59, 15.87, 20.88], [2.83, 11.9, 22.69], [1.05, 13.88, 23.72], [-6.12, 9.93, 24.74], [0.63, 11.97, 26.5], [-5.63, 7.95, 27.64], [0.39, 15.91, 28.71], [7.22, 5.84, 7.18], [5.54, 7.85, 8.09], [-1.65, 3.88, 9.2], [5.04, 5.94, 11.1], [-1.18, 1.98, 12.11], [5.06, 9.92, 13.14], [7.29, 5.95, 14.95], [5.52, 7.93, 15.98], [-1.64, 3.97, 17.01], [5.06, 5.95, 18.82], [-1.18, 1.98, 19.85], [5.06, 9.92, 20.88], [7.29, 5.95, 22.69], [5.52, 7.93, 23.72], [-1.66, 3.97, 24.74], [5.0, 5.99, 26.5], [-1.3, 2.01, 27.76], [4.9, 9.93, 28.58], [6.44, 5.1, 53.27], [-0.25, 13.72, 51.79], [-2.75, 4.76, 51.61], [6.71, 5.37, 51.71], [8.26, 5.88, 51.35], [-4.6, 12.43, 51.54], [-2.31, 15.83, 50.84], [-0.02, 3.2, 51.21], [-6.92, 11.46, 51.24], [5.61, 6.41, 51.04], [-1.68, 3.0, 50.73], [0.63, 15.92, 50.54], [-6.32, 8.86, 50.49], [-5.82, 12.42, 50.35], [0.84, 3.41, 49.78], [-3.43, 13.82, 49.59], [-5.78, 7.82, 49.29], [-5.22, 11.35, 49.15], [5.69, 7.42, 48.93], [-0.93, 14.23, 48.68], [-8.09, 11.11, 48.6], [-4.52, 8.65, 48.49], [-2.56, 14.27, 48.18], [-0.49, 1.56, 48.24], [1.97, 14.15, 48.05], [7.11, 5.28, 48.07], [2.52, 2.27, 47.8], [8.56, 5.96, 47.74], [0.39, 12.68, 47.58], [-2.64, 3.75, 47.47], [5.32, 7.32, 46.53], [-6.64, 10.24, 46.39], [3.05, 2.12, 46.25], [-8.78, 11.76, 46.19], [4.53, 11.69, 45.95], [0.73, 14.67, 45.85], [-5.76, 12.45, 45.76], [5.24, 5.74, 45.75], [-1.72, 14.27, 45.61], [1.88, 2.9, 45.38], [-5.34, 8.7, 45.32], [5.88, 9.58, 45.23], [-0.99, 2.68, 45.14], [-0.53, 15.12, 44.73], [6.02, 6.24, 44.32], [-7.16, 10.55, 44.24], [-0.6, 1.65, 43.83], [-0.15, 14.1, 43.42], [1.91, 13.15, 43.33], [-4.73, 11.05, 43.24], [-3.02, 13.88, 43.18], [0.59, 2.5, 42.95], [-6.38, 11.04, 42.81], [-4.31, 7.31, 42.8], [7.06, 8.06, 42.71], [-5.67, 14.02, 42.62], [-1.31, 16.92, 42.36], [-4.19, 5.74, 42.31], [5.5, 6.54, 42.17], [-6.46, 9.47, 42.03], [1.47, 13.07, 41.08], [-1.56, 4.09, 40.95], [-0.8, 16.8, 40.8], [-3.7, 14.54, 40.74], [-8.25, 11.5, 40.51], [5.82, 8.53, 40.4], [-0.68, 15.23, 40.31], [1.39, 2.57, 40.3], [-5.57, 11.1, 40.16], [6.96, 5.68, 39.93], [-0.26, 2.56, 39.87], [-6.9, 9.38, 39.78], [-4.84, 8.43, 39.69], [-4.39, 11.95, 39.28], [2.17, 3.07, 38.87], [-2.08, 13.33, 38.79], [-4.46, 7.41, 38.38], [-4.0, 10.93, 37.97], [6.99, 7.01, 37.88], [0.35, 13.83, 37.79], [-6.87, 10.71, 37.73], [5.67, 5.28, 37.5], [-1.29, 13.82, 37.36], [0.77, 1.16, 37.35], [-5.72, 7.86, 37.26], [-0.59, 16.8, 37.17], [-5.16, 13.76, 36.91], [-8.04, 11.49, 36.86], [1.65, 12.3, 36.72], [-1.37, 3.32, 36.58], [6.63, 6.83, 35.55], [-5.38, 9.85, 35.52], [-4.65, 13.6, 35.36], [-7.52, 11.33, 35.31], [-3.19, 14.27, 35.04], [2.01, 14.27, 34.92], [-4.52, 12.03, 34.92], [6.47, 5.2, 34.93], [-0.52, 13.98, 34.68], [3.05, 2.52, 34.55], [-4.03, 8.33, 34.43], [-1.76, 3.24, 34.2], [0.2, 2.21, 33.96], [0.7, 14.81, 33.84], [7.25, 5.34, 33.41], [-5.82, 10.23, 33.32], [0.76, 1.21, 32.68], [1.12, 13.88, 32.51], [3.18, 12.81, 32.74], [5.63, 7.64, 32.44], [-1.73, 13.37, 32.23], [1.81, 2.23, 31.79], [-5.03, 10.36, 31.83], [-3.18, 15.5, 31.5], [-0.53, 1.24, 31.58], [-4.46, 13.46, 32.37], [-3.11, 13.82, 31.46], [6.59, 5.88, 31.42], [-4.66, 8.72, 31.43], [-3.23, 13.23, 29.97], [-2.5, 8.07, 53.27], [-0.25, 4.79, 51.79], [-2.75, 13.69, 51.61], [-2.23, 8.35, 51.71], [-0.68, 8.85, 51.35], [4.33, 9.46, 51.54], [-2.31, 6.9, 50.84], [-0.02, 12.12, 51.21], [2.01, 8.49, 51.24], [-3.32, 9.39, 51.04], [-1.68, 11.93, 50.73], [0.63, 7.0, 50.54], [2.62, 5.88, 50.49], [3.11, 9.45, 50.35], [0.84, 12.34, 49.78], [-3.43, 4.9, 49.59], [3.16, 4.85, 49.29], [3.72, 8.37, 49.15], [-3.25, 10.39, 48.93], [-0.93, 5.31, 48.68], [0.85, 8.14, 48.6], [4.41, 5.67, 48.49], [-2.56, 5.35, 48.18], [-0.49, 10.49, 48.24], [1.97, 5.22, 48.05], [-1.82, 8.25, 48.07], [2.52, 11.19, 47.8], [-0.37, 8.93, 47.74], [0.39, 3.76, 47.58], [-2.64, 12.68, 47.47], [-3.62, 10.29, 46.53], [2.29, 7.26, 46.39], [3.05, 11.05, 46.25], [0.15, 8.78, 46.19], [-4.4, 14.67, 45.95], [0.73, 5.75, 45.85], [3.17, 9.48, 45.76], [-3.69, 8.72, 45.75], [-1.72, 5.34, 45.61], [1.88, 11.82, 45.38], [3.6, 5.73, 45.32], [-3.05, 12.55, 45.23], [-0.99, 11.6, 45.14], [-0.53, 6.19, 44.73], [-2.91, 9.21, 44.32], [1.77, 7.57, 44.24], [-0.6, 10.58, 43.83], [-0.15, 5.17, 43.42], [1.91, 4.23, 43.33], [4.2, 8.08, 43.24], [-3.02, 4.96, 43.18], [0.59, 11.43, 42.95], [2.56, 8.06, 42.81], [4.62, 4.33, 42.8], [-1.87, 11.03, 42.71], [3.26, 11.04, 42.62], [-1.31, 8.0, 42.36], [-4.19, 14.66, 42.31], [-3.43, 9.51, 42.17], [2.48, 6.49, 42.03], [1.47, 4.15, 41.08], [-1.56, 13.02, 40.95], [-0.8, 7.88, 40.8], [-3.7, 5.61, 40.74], [0.68, 8.52, 40.51], [-3.12, 11.5, 40.4], [-0.68, 6.31, 40.31], [1.39, 11.5, 40.3], [3.36, 8.12, 40.16], [-1.97, 8.65, 39.93], [-0.26, 11.49, 39.87], [2.03, 6.41, 39.78], [4.1, 5.46, 39.69], [4.55, 8.97, 39.28], [2.17, 11.99, 38.87], [-2.08, 4.41, 38.79], [4.48, 4.44, 38.38], [4.93, 7.95, 37.97], [-1.94, 9.98, 37.88], [0.35, 4.91, 37.79], [2.06, 7.74, 37.73], [-3.26, 8.26, 37.5], [-1.29, 4.9, 37.36], [0.77, 10.09, 37.35], [3.21, 4.89, 37.26], [-0.59, 7.88, 37.17], [3.78, 10.78, 36.91], [0.89, 8.52, 36.86], [1.65, 3.37, 36.72], [-1.37, 12.25, 36.58], [-2.4, 9.9, 35.7], [3.55, 6.86, 35.54], [4.32, 10.64, 35.37], [1.41, 8.38, 35.31], [-3.17, 5.37, 35.07], [1.95, 5.42, 35.07], [4.46, 9.08, 34.88], [-2.38, 8.37, 34.87], [-0.48, 4.97, 34.66], [3.08, 11.41, 34.55], [4.82, 5.26, 34.46], [-1.71, 12.17, 34.23], [0.35, 11.37, 34.03], [0.75, 5.82, 33.85], [-1.6, 9.12, 33.53], [3.08, 7.25, 33.37], [0.81, 10.31, 32.75], [1.28, 4.79, 32.64], [3.25, 3.62, 32.58], [-3.39, 10.75, 32.19], [-1.74, 4.25, 32.04], [1.98, 11.21, 31.89], [3.97, 7.52, 31.96], [-2.11, 6.88, 32.5], [-0.48, 10.51, 31.66], [4.73, 11.22, 32.0], [-2.61, 5.57, 31.59], [-2.17, 9.03, 31.44], [4.16, 5.96, 31.31], [-2.44, 5.98, 30.03]], "largest_force_eV_per_A": 0.035}, "notes_on_the_results": {"warnings": ["The joined cell has rearranged, moving an atom of O in Bi₂Se₃O₁₀ by 1.2 Å, and another search could end elsewhere.", "The comparison with measurements had no search of the whole zone, and took every spin–orbit shift from r²SCAN, so it doesn't test how the edges of Te and Bi₂Se₃O₁₀ are found here."], "why_null": "Values of other_endings that aren't known to be sound are left out."}, "run_times": ["structure search with the learned potential PET-MAD and D3 (348 atoms): 1,805 s on 16 vCPUs (AMD EPYC).", "r²SCAN+rVV10 potentials and edges of a bulk crystal in our DFT code, 2 runs (3 to 30 atoms): 4 to 12 s each on 16 vCPUs (AMD EPYC).", "HSE06 band edges of a bulk crystal in our DFT code (3 atoms): 7 s on 16 vCPUs (AMD EPYC).", "HSE06 band edges of a bulk crystal in our DFT code (30 atoms): 10 s on 60 vCPUs (AMD EPYC).", "r²SCAN+rVV10 relaxation of a slab in our DFT code, 2 runs (348 atoms): 2,379 to 2,954 s each on 60 vCPUs (Intel Xeon).", "r²SCAN+rVV10 single point of a slab in our DFT code, 2 runs (348 atoms): 409 to 1,151 s each on 60 vCPUs (Intel Xeon).", "r²SCAN+rVV10 relaxation of a slab in our DFT code, 3 runs (108 to 240 atoms): 375 to 1,060 s each on 16 vCPUs (Intel Xeon).", "r²SCAN+rVV10 single point of a slab in our DFT code, 3 runs (108 to 240 atoms): 132 to 276 s each on 16 vCPUs (Intel Xeon).", "HSE06 band edges of Te, at listed points and over the zone, in our DFT code (3 atoms): 18 s on 16 vCPUs (AMD EPYC).", "HSE06 band edges of Te over the zone, without and with spin–orbit coupling, each started from r²SCAN, in our DFT code (3 atoms): 130 s on 16 vCPUs (Intel Xeon).", "HSE06 band edges of Bi₂Se₃O₁₀, at listed points and over the zone, in our DFT code (30 atoms): 31 s on 16 vCPUs (Intel Xeon).", "HSE06 band edges of Bi₂Se₃O₁₀ over the zone, without and with spin–orbit coupling, each started from r²SCAN, in our DFT code (30 atoms): 659 s on 16 vCPUs (Intel Xeon)."]}